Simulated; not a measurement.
{"formula": "InCr5Se8", "space_group": "Cm", "property": "lattice thermal conductivity", "of": {"temperature_K": 300}, "method": {"name": "harmonic phonons by finite displacements in r²SCAN", "program": "Our DFT code for the forces and phonopy 4.13 for the interpolation, with our own scripts for the force constants and sums", "known_error": "In our tests of r²SCAN, 11 of 136 crystals with a measured structure had an imaginary mode, and in 7 crystals whose lowest mode was at 20i to 73i cm⁻¹, VASP's lay within 9 cm⁻¹ of it."}, "notes": ["Wavevectors q are in the reciprocal axes of the conventional cell.", "The remaining notes are on the crystal's structure and ground state.", "r²SCAN can choose the wrong magnetic order, or give one to a crystal that really has none."], "caution": "The crystal's structure or ground state is in some doubt; see the notes after the results.", "structure": {"cell": {"a": 19.065, "b": 3.656, "c": 9.079, "beta": 105.31}, "sites": [["In", "2a", 0, 0, 0], ["Cr", "2a", 0.1276, 0, 0.4666], ["Cr", "2a", 0.1737, 0, 0.8247], ["Cr", "2a", 0.4682, 0, 0.4909], ["Cr", "2a", 0.7649, 0, 0.1588], ["Cr", "2a", 0.8127, 0, 0.5198], ["Se", "2a", 0.045, 0, 0.6417], ["Se", "2a", 0.2318, 0, 0.3382], ["Se", "2a", 0.2973, 0, 0.0021], ["Se", "2a", 0.3867, 0, 0.6706], ["Se", "2a", 0.5531, 0, 0.314], ["Se", "2a", 0.6394, 0, 0.9819], ["Se", "2a", 0.7078, 0, 0.6492], ["Se", "2a", 0.8924, 0, 0.3397]], "relaxed_in": "r²SCAN", "starting_structure": "a guess, made by putting other elements into another crystal's structure, and relaxing or resizing it with learned potentials"}, "values": {"conductivity_W_per_m_K": null}, "ground_state": {"method": "r²SCAN", "program": "our DFT code", "energy_above_hull_meV_per_atom": 15, "magnetic_order": "ferromagnetic"}, "notes_on_the_results": {"notes": ["No conductivity was calculated, since the Boltzmann equation needs every phonon to be real.", "There are imaginary modes at 6 of the 6 wavevectors that were calculated. The lowest calculated mode is 24i cm⁻¹ at q = (1/2, 1/2, 1/2). It has 100% of its kinetic energy on In, and moves the atoms mostly along c. In moves furthest. So the crystal would probably distort at 0 K, unless zero-point motion prevents it. Heat can make such a structure stable, which harmonic phonons can't show.", "The remaining notes are on the crystal's structure and ground state.", "The gap depends on the magnetic order: on the k-points of the final runs in r²SCAN, an order with opposed spins at +3.2 meV per Cr has a gap about 0.4 eV wider than the given order's.", "Without a U, the gap in r²SCAN of a compound with moments on an open d shell can be several times too narrow."]}, "run_times": {"this_property": ["Our DFT code, r²SCAN single point, 225 runs (spin-polarised): from 50 s (14 atoms, 192 k-points) to 7.3 min (28 atoms, 96 k-points) on 16 vCPUs, summing to 13 h.", "Our DFT code, PBEsol+U single point, 12 runs (14 atoms, spin-polarised): from 19 s (25 k-points, light settings) to 56 s (40 k-points) on 4 vCPUs (Intel Xeon), summing to 7.5 min.", "Our DFT code, PBEsol+U search for the lowest filling of the orbitals, 2 runs (14 atoms, 10 k-points, spin-polarised, light settings): 28 to 38 s each on 4 vCPUs (Intel Xeon).", "Our DFT code, PBEsol+U relaxation, 3 runs (14 atoms, spin-polarised): from 58 s (80 k-points, 6 steps) to 1.8 min (405 k-points, 2 steps) on 16 vCPUs (Intel Xeon), summing to 4.4 min.", "Our DFT code, PBEsol+U single point with band energies, 5 runs (14 atoms, 405 k-points, spin-polarised): from 79 s (bands at 11 k-points) to 2.2 min (bands at 225 k-points) on 16 vCPUs (Intel Xeon), summing to 8.3 min.", "phonopy, phonon spectrum and thermal properties from given force constants (14 atoms): 3 s on 4 vCPUs (AMD EPYC).", "phonopy, phonon density of states from given force constants (14 atoms): 2 s on 4 vCPUs (AMD EPYC).", "Together these used 208 vCPU-hours."]}}